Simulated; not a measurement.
{"property": "nucleation of a metal on a surface: a small cluster, flat against heaped", "metal": "Mo", "atoms": 6, "substrate": "Ru(0001)", "series": ["Mo clusters on Ru(0001), by the number of atoms", "Clusters of 6 atoms on Ru(0001), by the metal", "Clusters of 6 Mo atoms, by the substrate"], "slab": "The slab was cut from the bulk crystal, and its lowest 32 atoms are held. Its cell has 64 atoms.", "method": "Plane-wave PAW DFT in our DFT code, with a dipole correction, a 3×3 k-mesh and 0.15 eV of Gaussian smearing, from which the energies are extrapolated to none. r²SCAN+rVV10 (cutoff 450 eV) chose the structures. RPBE (420 eV) and PBEsol (420 eV) relaxed those again wherever they give a value, with no wider search. Each of these has its own lattice constant, with r²SCAN+rVV10's c/a. In our DFT code each final energy had a search for lower electronic states with collinear spins, which doesn't try every magnetic order. There is no spin–orbit, zero-point or thermal term, and no vibrations were calculated. The free atom is in each method's lowest state, which needn't be the real atom's.", "search": "The learned potentials PET-MAD-S v1.6.0 and PET-OMat-S v1.0.0 (with D3) relaxed 220 random, grown and altered starts, and any that split or came within 4.3 Å of its periodic image was dropped. r²SCAN+rVV10 at 450 eV on a 2×2 k-mesh shifted off Γ began to relax 21 of their low structures, and went on with 8, of which 3 had the full settings. A potential also chose some of the relaxations' steps, but every structure here ends on DFT's own forces (at most 0.06 eV/Å, or 0.08 in the other relaxed methods).", "definitions": "A cluster is heaped if an atom sits on top of others, or stands over 1.2 Å above one and clearly further from the slab, so an upright one counts. Any other is called flat, and can be tilted, puckered or even three-dimensional. Either may be a saddle. One under which a bond of the slab has parted counts apart, as reacted. Reactions, alloying and defects weren't searched for. But for their difference, the energies are of the lower of flat and heaped, and a positive binding is a gain.", "known_errors": "This method missed our own marks against measurements. In r²SCAN+rVV10, dimers' binding on metals had a median error of 47% (0.09 eV; always guessing the measured median gives 34%), too strong in 6 of 14, with the right sign in 10 of 11 changes over 0.1 eV. Lone atoms' binding, nearly all on metals, had a median error of 26% (0.53 eV; always guessing the measured median gives 15%), too strong in 21 of 26, with the right sign in 48 of 62 changes over 0.1 eV. Whether the flat cluster of six is the lower gave the observed wetting in 50 of 59 pairs, and wrongly said 'wets' in 9 and 'does not wet' in 0, while guessing that metals alone are wetted gets 50. No nitride, silica or passivated face was among these. A search of twice the effort from another seed, on 25 random pairs of this sort, ended over 0.1 eV lower for 8 of 129 structures and as much higher for 1 (by at most 1.2 eV, or 11% of that one's binding against free atoms). It found 6 forms that the first hadn't, and missed 3. With a denser mesh (and a metal one layer thicker) or a wider sheet, the binding per atom of 12 clusters of four against free atoms moved by at most 0.09 eV (2%). Heaped less flat moved by at most 0.11 eV (10% of its mean size), but for one case whose new search missed the lowest heap, by 2.0 eV.", "energies_eV": {"heaped less flat, for the whole cluster (positive if flat is lower)": {"r²SCAN+rVV10": 1.22, "RPBE": 0.95, "PBEsol": 1.19}, "binding per atom, against lone adatoms": {"r²SCAN+rVV10": 0.09, "RPBE": 0.09, "PBEsol": 0.17}, "binding of the last atom, against a lone adatom": {"r²SCAN+rVV10": 0.27, "RPBE": 0.2, "PBEsol": 0.35}, "energy per atom over the bulk metal": {"r²SCAN+rVV10": 0.85, "RPBE": 0.77, "PBEsol": 0.84}, "binding per atom, against free atoms": {"r²SCAN+rVV10": 5.14, "RPBE": 4.88, "PBEsol": 6.28}, "binding against two clusters, of 4 and 2 atoms": {"r²SCAN+rVV10": 0.77, "RPBE": 0.68, "PBEsol": 0.93}, "binding against two clusters, of 3 and 3 atoms": {"r²SCAN+rVV10": 0.64, "RPBE": 0.51, "PBEsol": 0.77}}, "agreement_on_the_sign": {"heaped less flat, for the whole cluster (positive if flat is lower)": "all 3 methods agree", "binding per atom, against lone adatoms": "all 3 methods agree"}, "structures_in_r²SCAN+rVV10": {"surface_cell_ang": [[10.79, 0.0], [5.39, 9.34]], "flat": {"shape": "planar", "raised_atoms": 0, "distances_between_neighbours_ang": [2.44, 2.44, 2.46, 2.46, 2.79, 2.79, 2.8, 2.81, 2.94], "each_atom's_nearest_in_the_slab_ang": ["Ru 2.53, Ru 2.64, Ru 2.64", "Ru 2.58, Ru 2.65, Ru 2.83", "Ru 2.58, Ru 2.65, Ru 2.83", "Ru 2.41, Ru 2.49, Ru 2.51", "Ru 2.36, Ru 2.36, Ru 2.54", "Ru 2.41, Ru 2.49, Ru 2.51"], "heights_over_the_clean_slab's_highest_atom_but_H_ang": [2.23, 2.28, 2.28, 1.95, 1.84, 1.95], "largest_move_of_a_slab_atom_but_H_ang": 0.14, "bader_charge_e": 1.7, "atoms'_Hirshfeld_moments_muB": [0.0, 0.2, 0.2, 0.0, 0.3, 0.0], "moment_of_the_cell_muB": 0.9, "work_function_eV": 4.0, "binding_within_the_cluster_lifted_off_and_frozen_eV": 10.03, "binding_of_that_frozen_cluster_to_the_slab_eV": 20.81, "distance_to_its_periodic_image_ang": 5.2, "atoms_from_its_middle_ang": ["Mo -1.17 0.67 0.14", "Mo 1.27 0.97 0.19", "Mo -0.20 -1.58 0.19", "Mo -2.62 -1.71 -0.14", "Mo 2.55 -1.47 -0.25", "Mo 0.17 3.12 -0.14"], "nearest_slab_atoms_ang": ["Ru 1.34 -2.46 -2.01", "Ru 2.80 0.07 -2.01", "Ru 1.46 2.31 -2.01", "Ru -1.27 -2.42 -2.01", "Ru -2.65 0.00 -1.94", "Ru -1.32 2.29 -1.94", "Ru 0.05 4.72 -2.07", "Ru -4.06 -2.41 -2.07", "Ru 0.07 -0.04 -1.94", "Ru 4.14 -2.39 -2.00"]}, "heaped": {"shape": "three-dimensional", "raised_atoms": 1, "distances_between_neighbours_ang": [2.31, 2.45, 2.45, 2.59, 2.59, 2.65, 2.65, 2.82, 2.82, 2.94], "each_atom's_nearest_in_the_slab_ang": ["Ru 2.53, Ru 2.57, Ru 2.61", "Ru 3.73", "Ru 2.59, Ru 2.64, Ru 2.64", "Ru 2.53, Ru 2.57, Ru 2.61", "Ru 2.44, Ru 2.45, Ru 2.56", "Ru 2.44, Ru 2.45, Ru 2.56"], "heights_over_the_clean_slab's_highest_atom_but_H_ang": [2.11, 3.89, 2.21, 2.11, 1.97, 1.97], "largest_move_of_a_slab_atom_but_H_ang": 0.17, "bader_charge_e": 1.68, "atoms'_Hirshfeld_moments_muB": [0.0, 0.0, 0.0, 0.0, 0.0, 0.0], "moment_of_the_cell_muB": 0.0, "work_function_eV": 3.79, "binding_within_the_cluster_lifted_off_and_frozen_eV": 11.55, "binding_of_that_frozen_cluster_to_the_slab_eV": 18.06, "distance_to_its_periodic_image_ang": 5.5, "atoms_from_its_middle_ang": ["Mo -0.40 -1.93 -0.27", "Mo -0.42 -0.24 1.52", "Mo 0.95 0.55 -0.17", "Mo -1.87 0.62 -0.27", "Mo 2.18 -1.78 -0.40", "Mo -0.45 2.78 -0.40"], "nearest_slab_atoms_ang": ["Ru 0.92 -2.63 -2.32", "Ru -1.82 2.11 -2.32", "Ru 0.95 2.10 -2.30", "Ru 2.30 -0.23 -2.30", "Ru -0.44 4.50 -2.31", "Ru 3.67 -2.63 -2.31", "Ru -0.43 -0.25 -2.21", "Ru -3.18 -0.29 -2.33", "Ru -1.84 -2.61 -2.33"]}}, "lone_adatom": {"binding_against_the_free_atom_eV": {"r²SCAN+rVV10": 5.05, "RPBE": 4.79, "PBEsol": 6.11}, "in_r²SCAN+rVV10": {"each_atom's_nearest_in_the_slab_ang": ["Ru 2.33, Ru 2.33, Ru 2.34"], "heights_over_the_clean_slab's_highest_atom_but_H_ang": [1.72], "largest_move_of_a_slab_atom_but_H_ang": 0.14, "bader_charge_e": 0.51, "atoms'_Hirshfeld_moments_muB": [0.0], "moment_of_the_cell_muB": 0.0, "work_function_eV": 4.48}}, "free_atom's_unpaired_electrons": {"r²SCAN+rVV10": 6.0, "RPBE": 6.0, "PBEsol": 6.0, "r²SCAN+rVV10 in VASP": 6.0}, "bulk_metal_cohesive_energy_eV": {"r²SCAN+rVV10": 5.99, "RPBE": 5.65, "PBEsol": 7.12}, "clean_slab_in_r²SCAN+rVV10": {"work_function_eV": 5.15}, "other_runs": "Those of the lone adatom, the clean slab and the other references are in this pair's record of two atoms, and each smaller cluster's in its own.", "run_times": ["search for a cluster's structures on the learned potential PET-MAD-S v1.6.0 (70 atoms): 467 s on 8 vCPUs (AMD EPYC).", "search for a cluster's structures on the learned potential PET-OMat-S v1.0.0 (70 atoms): 306 s on 8 vCPUs (AMD EPYC).", "r²SCAN+rVV10 points of a first look at a cluster (first steps chosen on PET-MAD-S v1.6.0, corrected to them), in our DFT code, 10 runs (70 atoms): 223 to 461 s each on 8 vCPUs (AMD EPYC).", "r²SCAN+rVV10 points of a first look at a cluster (first steps chosen on PET-OMat-S v1.0.0, corrected to them), in our DFT code, 11 runs (70 atoms): 221 to 387 s each on 8 vCPUs (AMD EPYC).", "r²SCAN+rVV10 points that relax a cluster (first steps chosen on PET-MAD-S v1.6.0, corrected to them), in our DFT code, 2 runs (70 atoms): 120 to 175 s each on 8 vCPUs (AMD EPYC).", "r²SCAN+rVV10 points that relax a cluster (first steps chosen on PET-OMat-S v1.0.0, corrected to them), in our DFT code, 2 runs (70 atoms): 178 to 520 s each on 8 vCPUs (AMD EPYC).", "r²SCAN+rVV10 points that relax a cluster, with the search for lower states (first steps chosen on PET-OMat-S v1.0.0, corrected to them), in our DFT code (70 atoms): 1,121 s on 16 vCPUs (AMD EPYC).", "r²SCAN+rVV10 points that relax a cluster, with the search for lower states (first steps chosen on PET-MAD-S v1.6.0, corrected to them), in our DFT code, 2 runs (70 atoms): 857 to 974 s each on 16 vCPUs (AMD EPYC).", "RPBE points that relax a cluster, with the search for lower states (first steps chosen on PET-OMat-S v1.0.0, corrected to them), in our DFT code (70 atoms): 305 s on 16 vCPUs (AMD EPYC).", "PBEsol points that relax a cluster, with the search for lower states (first steps chosen on PET-OMat-S v1.0.0, corrected to them), in our DFT code (70 atoms): 267 s on 16 vCPUs (AMD EPYC).", "r²SCAN+rVV10 single points of a cluster lifted off its slab, with the search for lower states, in our DFT code, 2 runs (6 atoms): 168 to 311 s each on 8 vCPUs (AMD EPYC).", "RPBE points that relax a cluster, with the search for lower states (first steps chosen on PET-MAD-S v1.6.0, corrected to them), in our DFT code (70 atoms): 214 s on 16 vCPUs (AMD EPYC).", "PBEsol points that relax a cluster, with the search for lower states (first steps chosen on PET-MAD-S v1.6.0, corrected to them), in our DFT code (70 atoms): 222 s on 16 vCPUs (AMD EPYC)."]}